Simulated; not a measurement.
{"series": "Paramagnetic pairs with an interstitial Li in β-Ga₂O₃, at the charge +1", "what_changes": "its partner (a small v is a vacancy)", "about": "These values are gathered from the members' own records, and the series may have further members that aren't given here. A pair of members is compared in the methods that have both. The methods disagree on it if two put it in opposite orders, each by more than any stated margin, and it's otherwise too close to tell if one is within that margin. Signs are counted likewise. A percentage is null where the mean size is within the margin. Agreement between methods doesn't show that they're right.", "quantities": [{"quantity": "the principal hyperfine coupling of ⁶⁹Ga, for the shell and along the axis where it's largest in HSE06, in MHz", "methods_and_checks": ["These are calculated by DFT in VASP, in HSE06, a dielectric-dependent PBE0, r²SCAN and PBEsol, all at HSE06's static structure, with no spin–orbit coupling. Even in the hybrids, a small isotropic part can be off by tens of per cent or more for that reason, as each record's tests on radicals show. Each cell has one k-point. For the same spin density a coupling goes as 1/S. Against measured couplings, HSE06's median error in size was 7% for nuclei other than transition-metal guests' own, which passed our check, and 39% for those, which missed it: d³ and d⁵ ions were too small, and the d⁷ and d⁸ ions of Co, Ni and Cu too large."], "members": [{"member": "Be_Ga, S = 1/2", "note": "on site 1 of Ga's 2 kinds (4 O at a mean 1.84 Å in the crystal)", "HSE06": -92.2, "DD-PBE0": -92.7, "r²SCAN": -89.5, "PBEsol": -49.9}, {"member": "Ca_Ga, S = 1/2", "note": "on site 2 of Ga's 2 kinds (6 O at a mean 2.00 Å in the crystal)", "HSE06": -74.9, "DD-PBE0": -74.4, "r²SCAN": -75.3, "PBEsol": -57.1}, {"member": "Fe_Ga, S = 5/2", "note": "on site 2 of Ga's 2 kinds (6 O at a mean 2.00 Å in the crystal)", "HSE06": 6.88, "DD-PBE0": 6.74, "r²SCAN": 8.39, "PBEsol": 11.4}, {"member": "N_O, S = 1/2", "note": "on site 3 of O's 3 kinds (3 Ga at a mean 1.87 Å in the crystal)", "HSE06": -129.0, "DD-PBE0": -129.0, "r²SCAN": -137.0, "PBEsol": -119.0}, {"member": "Zn_Ga, S = 1/2", "note": "on site 1 of Ga's 2 kinds (4 O at a mean 1.84 Å in the crystal)", "HSE06": -60.7, "DD-PBE0": -60.8, "r²SCAN": -62.3, "PBEsol": -49.4}], "agreement": {"margin": 1.0, "all methods": {"on_each_member's_sign": {"agree": 5, "disagree": 0}, "on_each_pair's_order": {"agree": 8, "disagree": 1, "too_close_to_tell": 1}}, "DD-PBE0 against HSE06": {"on_each_member's_sign": {"agree": 5, "disagree": 0}, "on_each_pair's_order": {"agree": 10, "disagree": 0}, "mean_difference": -0.048, "mean_absolute_difference_as_percent_of_the_mean_size": 0.3, "mean_absolute_difference_in_changes_between_members_as_percent_of_their_mean_size": 0.7}, "r²SCAN against HSE06": {"on_each_member's_sign": {"agree": 5, "disagree": 0}, "on_each_pair's_order": {"agree": 10, "disagree": 0}, "mean_difference": -1.16, "mean_absolute_difference_as_percent_of_the_mean_size": 3.9, "mean_absolute_difference_in_changes_between_members_as_percent_of_their_mean_size": 8.1}, "PBEsol against HSE06": {"on_each_member's_sign": {"agree": 5, "disagree": 0}, "on_each_pair's_order": {"agree": 8, "disagree": 1, "too_close_to_tell": 1}, "mean_difference": 17.2, "mean_absolute_difference_as_percent_of_the_mean_size": 23.6, "mean_absolute_difference_in_changes_between_members_as_percent_of_their_mean_size": 27.5}}}, {"quantity": "the principal hyperfine coupling of ¹⁷O, for the shell and along the axis where it's largest in HSE06, in MHz", "methods_and_checks": ["These are calculated by DFT in VASP, in HSE06, a dielectric-dependent PBE0, r²SCAN and PBEsol, all at HSE06's static structure, with no spin–orbit coupling. Even in the hybrids, a small isotropic part can be off by tens of per cent or more for that reason, as each record's tests on radicals show. Each cell has one k-point. For the same spin density a coupling goes as 1/S. Against measured couplings, HSE06's median error in size was 7% for nuclei other than transition-metal guests' own, which passed our check, and 39% for those, which missed it: d³ and d⁵ ions were too small, and the d⁷ and d⁸ ions of Co, Ni and Cu too large."], "members": [{"member": "Be_Ga, S = 1/2", "note": "on site 1 of Ga's 2 kinds (4 O at a mean 1.84 Å in the crystal)", "HSE06": -300.0, "DD-PBE0": -303.0, "r²SCAN": -323.0, "PBEsol": -188.0}, {"member": "Ca_Ga, S = 1/2", "note": "on site 2 of Ga's 2 kinds (6 O at a mean 2.00 Å in the crystal)", "HSE06": -309.0, "DD-PBE0": -314.0, "r²SCAN": -309.0, "PBEsol": -180.0}, {"member": "Fe_Ga, S = 5/2", "note": "on site 2 of Ga's 2 kinds (6 O at a mean 2.00 Å in the crystal)", "HSE06": -19.6, "DD-PBE0": -19.6, "r²SCAN": -21.7, "PBEsol": -19.5}, {"member": "N_O, S = 1/2", "note": "on site 3 of O's 3 kinds (3 Ga at a mean 1.87 Å in the crystal)", "HSE06": -37.4, "DD-PBE0": -37.2, "r²SCAN": -43.4, "PBEsol": -44.2}, {"member": "Zn_Ga, S = 1/2", "note": "on site 1 of Ga's 2 kinds (4 O at a mean 1.84 Å in the crystal)", "HSE06": -279.0, "DD-PBE0": -284.0, "r²SCAN": -278.0, "PBEsol": -192.0}], "agreement": {"margin": 1.0, "all methods": {"on_each_member's_sign": {"agree": 5, "disagree": 0}, "on_each_pair's_order": {"agree": 7, "disagree": 3}}, "DD-PBE0 against HSE06": {"on_each_member's_sign": {"agree": 5, "disagree": 0}, "on_each_pair's_order": {"agree": 10, "disagree": 0}, "mean_difference": -2.56, "mean_absolute_difference_as_percent_of_the_mean_size": 1.4, "mean_absolute_difference_in_changes_between_members_as_percent_of_their_mean_size": 1.8}, "r²SCAN against HSE06": {"on_each_member's_sign": {"agree": 5, "disagree": 0}, "on_each_pair's_order": {"agree": 9, "disagree": 1}, "mean_difference": -6.02, "mean_absolute_difference_as_percent_of_the_mean_size": 3.4, "mean_absolute_difference_in_changes_between_members_as_percent_of_their_mean_size": 6.4}, "PBEsol against HSE06": {"on_each_member's_sign": {"agree": 5, "disagree": 0}, "on_each_pair's_order": {"agree": 7, "disagree": 3}, "mean_difference": 64.3, "mean_absolute_difference_as_percent_of_the_mean_size": 35.4, "mean_absolute_difference_in_changes_between_members_as_percent_of_their_mean_size": 45.6}}}]}